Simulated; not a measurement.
{"property": "nucleation of a metal on a surface: a small cluster, flat against heaped", "metal": "Cu", "atoms": 2, "substrate": "bare AlN(10-10)", "series": ["Cu clusters on bare AlN(10-10), by the number of atoms", "Clusters of 2 atoms on bare AlN(10-10), by the metal", "Clusters of 2 Cu atoms, by the substrate"], "slab": "The slab was cut from the bulk crystal, with 4 bilayers and a bare, relaxed back. The lowest 2 are held. Its cell has 96 atoms.", "method": "Plane-wave PAW DFT, with a dipole correction, a 2×2 k-mesh and 0.03 eV of Gaussian smearing, from which the energies are extrapolated to none. r²SCAN+rVV10 (cutoff 510 eV) chose the structures. PBEsol (510 eV) and rev-vdW-DF2 (510 eV) relaxed those again wherever they give a value, with no wider search. All are on r²SCAN+rVV10's lattice. HSE06+D3(BJ) (510 eV) gives single points on r²SCAN+rVV10's structures. In the DFT code each final energy had a search for lower electronic states with collinear spins, which doesn't try every magnetic order. There is no spin–orbit, zero-point or thermal term, and no vibrations were calculated. The free atom is in each method's lowest state, which needn't be the real atom's.", "search": "The learned potentials PET-MAD-S v1.6.0 and PET-OMat-S v1.0.0 (with D3) and a third one relaxed 350 random, grown and altered starts, and any that split or came within 4.3 Å of its periodic image was dropped. r²SCAN+rVV10 at 450 eV on a 1×1 k-mesh shifted off Γ began to relax 9 of their low structures, and went on with 4, of which 2 had the full settings. A potential also chose some of the relaxations' steps, but every structure here ends on DFT's own forces (at most 0.06 eV/Å, or 0.08 in the other relaxed methods).", "definitions": "A cluster is heaped if an atom sits on top of others, or stands over 1.2 Å above one and clearly further from the slab, so an upright one counts. Any other is called flat, and can be tilted, puckered or even three-dimensional. Either may be a saddle. One under which a bond of the slab has parted counts apart, as reacted. Reactions, alloying and defects weren't searched for. But for their difference, the energies are of the lower of flat and heaped, and a positive binding is a gain.", "known_errors": "This method missed our own marks against measurements. In r²SCAN+rVV10, dimers' binding on metals had a median error of 47% (0.09 eV; always guessing the measured median gives 34%), too strong in 6 of 14, with the right sign in 10 of 11 changes over 0.1 eV. Lone atoms' binding, nearly all on metals, had a median error of 26% (0.53 eV; always guessing the measured median gives 15%), too strong in 21 of 26, with the right sign in 48 of 62 changes over 0.1 eV. Whether the flat cluster of six is the lower gave the observed wetting in 50 of 59 pairs, and wrongly said 'wets' in 9 and 'does not wet' in 0, while guessing that metals alone are wetted gets 50. No nitride, silica or passivated face was among these. A search of twice the effort from another seed, on 25 random pairs of this sort, ended over 0.1 eV lower for 8 of 129 structures and as much higher for 1 (by at most 1.2 eV, or 11% of that one's binding against free atoms). It found 6 forms that the first hadn't, and missed 3. With a denser mesh (and a metal one layer thicker) or a wider sheet, the binding per atom of 12 clusters of four against free atoms moved by at most 0.09 eV (2%). Heaped less flat moved by at most 0.11 eV (10% of its mean size), but for one case whose new search missed the lowest heap, by 2.0 eV.", "note": "Its flat form's atoms differ in height by 0.9 Å, so that form isn't a level layer.", "energies_eV": {"binding per atom, against lone adatoms": {"r²SCAN+rVV10": 0.41, "PBEsol": 0.5, "rev-vdW-DF2": 0.49, "HSE06+D3(BJ)": 0.45}, "binding of the last atom, against a lone adatom": {"r²SCAN+rVV10": 0.82, "PBEsol": 0.99, "rev-vdW-DF2": 0.99, "HSE06+D3(BJ)": 0.9}, "energy per atom over the bulk metal": {"r²SCAN+rVV10": 1.23, "PBEsol": 1.19, "rev-vdW-DF2": 0.97}, "binding per atom, against free atoms": {"r²SCAN+rVV10": 2.9, "PBEsol": 2.89, "rev-vdW-DF2": 2.63, "HSE06+D3(BJ)": 2.63}}, "agreement_on_the_sign": {"binding per atom, against lone adatoms": "all 4 methods agree"}, "forms_not_found": {"heaped": "Of the heaped structures that r²SCAN+rVV10 followed, 1 became flat."}, "structures_in_r²SCAN+rVV10": {"surface_cell_ang": [[10.56, 0.0], [-4.69, 8.77]], "flat": {"shape": "a line", "raised_atoms": 0, "distances_between_neighbours_ang": [2.25], "each_atom's_nearest_in_the_slab_ang": ["Al 2.41", "N 1.90"], "heights_over_the_clean_slab's_highest_atom_but_H_ang": [2.43, 1.52], "largest_move_of_a_slab_atom_but_H_ang": 0.22, "bader_charge_e": -0.17, "atoms'_Hirshfeld_moments_muB": [0.0, 0.0], "moment_of_the_cell_muB": 0.0, "highest_filled_and_lowest_empty_level_on_the_mesh_from_the_vacuum_eV": [-4.98, -2.42], "binding_within_the_cluster_lifted_off_and_frozen_eV": 2.24, "binding_of_that_frozen_cluster_to_the_slab_eV": 3.57, "distance_to_its_periodic_image_ang": 7.9, "atoms_from_its_middle_ang": ["Cu -0.49 0.91 0.45", "Cu 0.49 -0.91 -0.45"], "nearest_slab_atoms_ang": ["N 1.05 -1.97 -1.93", "Al -0.47 0.88 -1.95", "Al 2.14 -0.66 -2.76", "Al -0.64 -2.14 -2.76", "N -1.32 2.48 -1.97", "N 1.21 0.99 -2.83", "N -1.50 -0.46 -2.83"]}}, "states_in_HSE06+D3(BJ)": {"flat": {"moment_of_the_cell_muB": 0.0, "highest_filled_and_lowest_empty_level_on_the_mesh_from_the_vacuum_eV": [-5.24, -2.07]}, "clean slab": {"band_edges_from_the_vacuum_on_a_2x2_mesh_through_Gamma_eV": [-6.3, -2.43]}}, "lone_adatom": {"binding_against_the_free_atom_eV": {"r²SCAN+rVV10": 2.49, "PBEsol": 2.39, "rev-vdW-DF2": 2.14, "HSE06+D3(BJ)": 2.18}, "in_r²SCAN+rVV10": {"each_atom's_nearest_in_the_slab_ang": ["N 1.90"], "heights_over_the_clean_slab's_highest_atom_but_H_ang": [1.51], "largest_move_of_a_slab_atom_but_H_ang": 0.24, "bader_charge_e": -0.11, "atoms'_Hirshfeld_moments_muB": [0.5], "moment_of_the_cell_muB": 1.0, "highest_filled_and_lowest_empty_level_on_the_mesh_from_the_vacuum_eV": [-4.67, -3.33]}}, "free_atom's_unpaired_electrons": {"r²SCAN+rVV10": 1.0, "PBEsol": 1.0, "rev-vdW-DF2": 1.0, "HSE06+D3(BJ)": 1.0}, "bulk_metal_cohesive_energy_eV": {"r²SCAN+rVV10": 4.14, "PBEsol": 4.08, "rev-vdW-DF2": 3.6}, "clean_slab_in_r²SCAN+rVV10": {"band_edges_from_the_vacuum_on_a_2x2_mesh_through_Gamma_eV": [-5.83, -2.68]}, "run_times": ["relaxations with a learned potential, and not DFT, 5 runs (97 to 98 atoms): 1 to 8 s each on one shared H100.", "search for a cluster's structures on the learned potential PET-MAD-S v1.6.0, 2 runs (97 to 98 atoms): 115 to 495 s each on 8 vCPUs (AMD EPYC, Intel Xeon).", "search for a cluster's structures on the learned potential PET-OMat-S v1.0.0, 2 runs (97 to 98 atoms): 185 to 378 s each on 8 vCPUs (AMD EPYC).", "r²SCAN+rVV10 points of a first look at a cluster, in the DFT code, 7 runs (97 to 98 atoms): 54 to 85 s each on 8 vCPUs (AMD EPYC).", "r²SCAN+rVV10 points of a first look at a cluster (first steps chosen on PET-MAD-S v1.6.0, corrected to them), in the DFT code, 4 runs (97 to 98 atoms): 79 to 153 s each on 8 vCPUs (AMD EPYC).", "r²SCAN+rVV10 points of a first look at a cluster (first steps chosen on PET-OMat-S v1.0.0, corrected to them), in the DFT code, 6 runs (97 to 98 atoms): 71 to 116 s each on 8 vCPUs (AMD EPYC).", "r²SCAN+rVV10 points that relax a cluster, in the DFT code (98 atoms): 25 s on 8 vCPUs (AMD EPYC).", "r²SCAN+rVV10 points that relax a cluster, with the search for lower states, in the DFT code (98 atoms): 161 s on 16 vCPUs (AMD EPYC).", "r²SCAN+rVV10 points that relax a cluster, with the search for lower states (first steps chosen on PET-OMat-S v1.0.0, corrected to them), in the DFT code (98 atoms): 249 s on 16 vCPUs (AMD EPYC).", "PBEsol points that relax a cluster, with the search for lower states, in the DFT code (98 atoms): 79 s on 16 vCPUs (AMD EPYC).", "rev-vdW-DF2 points that relax a cluster, with the search for lower states, in the DFT code (98 atoms): 100 s on 16 vCPUs (AMD EPYC).", "HSE06+D3(BJ) single point of a cluster on its slab, with the search for lower states, in the DFT code (98 atoms): 35 s on one H100.", "r²SCAN+rVV10 single points of a cluster lifted off its slab, with the search for lower states, in the DFT code (2 atoms): 49 s on 8 vCPUs (AMD EPYC).", "r²SCAN+rVV10 relaxation of a clean slab (96 atoms): 105 s on 16 vCPUs (AMD EPYC).", "test of whether clusters break a slab's bonds, on the learned potential PET-MAD-S v1.6.0 (100 atoms): 180 s on 4 vCPUs (AMD EPYC).", "test of whether clusters break a slab's bonds, on the learned potential PET-OMat-S v1.0.0 (100 atoms): 78 s on 4 vCPUs (Intel Xeon).", "drawing of a cluster's random starts, 14 runs (97 to 102 atoms): 2 to 3 s each on 4 vCPUs (AMD EPYC).", "r²SCAN+rVV10 points that relax a cluster (first steps chosen on PET-MAD-S v1.6.0, corrected to them), in the DFT code, 2 runs (97 atoms): 55 to 136 s each on 8 vCPUs (AMD EPYC).", "r²SCAN+rVV10 points that relax a cluster (first steps chosen on PET-OMat-S v1.0.0, corrected to them), in the DFT code (97 atoms): 148 s on 8 vCPUs (AMD EPYC).", "r²SCAN+rVV10 points that relax a cluster, with the search for lower states (first steps chosen on PET-MAD-S v1.6.0, corrected to them), in the DFT code (97 atoms): 152 s on 16 vCPUs (AMD EPYC).", "PBEsol relaxation of a clean slab, 2 runs (96 atoms): 12 to 35 s each on 16 vCPUs (AMD EPYC).", "PBEsol points that relax a cluster, with the search for lower states (first steps chosen on PET-MAD-S v1.6.0, corrected to them), in the DFT code (97 atoms): 120 s on 16 vCPUs (AMD EPYC).", "rev-vdW-DF2 relaxation of a clean slab, 2 runs (96 atoms): 19 to 56 s each on 16 vCPUs (AMD EPYC).", "rev-vdW-DF2 points that relax a cluster, with the search for lower states (first steps chosen on PET-MAD-S v1.6.0, corrected to them), in the DFT code (97 atoms): 124 s on 16 vCPUs (AMD EPYC).", "HSE06+D3(BJ) single point of a cluster on its slab, with the search for lower states, in the DFT code (97 atoms): 35 s on one H200.", "r²SCAN+rVV10 single point of a clean slab, with the search for lower states, in the DFT code (96 atoms): 53 s on 16 vCPUs (AMD EPYC).", "r²SCAN+rVV10 states of a free atom in the DFT code (1 atoms): 30 s on 8 vCPUs (AMD EPYC).", "r²SCAN+rVV10 relaxation of a bulk metal in the DFT code (1 atoms): 10 s on 8 vCPUs (AMD EPYC).", "r²SCAN+rVV10 single point of a clean slab, for its band edges, in the DFT code (96 atoms): 10 s on one H200.", "PBEsol single point of a clean slab, with the search for lower states, in the DFT code (96 atoms): 61 s on 16 vCPUs (AMD EPYC).", "PBEsol states of a free atom in the DFT code (1 atoms): 11 s on 8 vCPUs (AMD EPYC).", "PBEsol relaxation of a bulk metal in the DFT code (1 atoms): 8 s on 8 vCPUs (AMD EPYC).", "rev-vdW-DF2 single point of a clean slab, with the search for lower states, in the DFT code (96 atoms): 62 s on 16 vCPUs (AMD EPYC).", "rev-vdW-DF2 states of a free atom in the DFT code (1 atoms): 20 s on 8 vCPUs (AMD EPYC).", "rev-vdW-DF2 relaxation of a bulk metal in the DFT code (1 atoms): 8 s on 8 vCPUs (AMD EPYC).", "HSE06+D3(BJ) single point of a clean slab, with the search for lower states, in the DFT code (96 atoms): 27 s on one H200.", "HSE06+D3(BJ) states of a free atom in the DFT code (1 atoms): 29 s on 8 vCPUs (AMD EPYC).", "HSE06+D3(BJ) single point of a clean slab, for its band edges, in the DFT code (96 atoms): 9 s on one H100."]}